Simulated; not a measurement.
{"material": "One layer of WSe₂ on one polar layer of CuBiP₂Se₆, in both of its polarities", "series": ["One layer of a semiconductor on one of CuBiP₂Se₆: the semiconductor, and with it the polar layer's strain changes", "One layer of WSe₂ on one polar layer: the polar layer, and with it that layer's strain changes"], "method": "Plane-wave PAW DFT in VASP, with static nuclei and a dipole correction, for a free-standing stack. It's relaxed in r²SCAN+rVV10 at 600 eV and 6×6 k-points, and again in each of rev-vdW-DF2 and optB86b-vdW, on that method's own lattice. The cell has 2×2 of the semiconductor, on its own lattice, over 1×1 of the polar layer, which is strained to fit it. Their lattices are 0° apart. HSE06-D3(BJ) gives single points on the r²SCAN+rVV10 structures, at 450 eV and 3×3 k-points. Levels are generalised Kohn–Sham ones, on the mesh and the lines of symmetry, or for HSE06 on its mesh and at the main method's edges and valleys. Spin–orbit coupling is left out unless it's named, and starts with spin were tried in r²SCAN+rVV10. Each layer's type of structure is assumed, and it may never have been made in that form. In each polarity, every registry in which the layers share a threefold axis was roughly relaxed in rev-vdW-DF2, with the semiconductor as it is and turned by 60°, and all methods take the lowest. No lower symmetry was tried. The FFT grids are set by hand, so that compared runs share them, and VASP warns wherever one is under its accurate size.", "definitions": "The binding energy is against the layers alone on the same lattice, per area of one interface, and a spacing is between the facing planes of atoms. The potential's step is the electrostatic potential in the vacuum above less that below, and so is positive where the dipole points up. An electron's vacuum level is that much higher below than above. The polarisation is the dipole per area, which is ε₀ times the step. The moved electrons are those that cross the middle of a gap as the layers are put together. A layer's edge is its highest filled or lowest empty state that lies mostly on its atoms, and is null if under 70% of that state does, if it may be a nearly free state, if the filled and empty bands cross, or if none was among the calculated bands.", "known_errors": ["These junctions weren't checked against measurements. The polar layer's strain moves its band edges, and a real junction would have a moiré in its place.", "These methods' gaps, HSE06's included, are usually under a free layer's quasiparticle gap, so they can close the gap, and move charge across it, where a real junction wouldn't.", "That coupling would move an edge on those atoms by tenths of an eV, and usually narrow the gap."], "doubts": ["HSE06-D3(BJ)'s energy between the polarities is probably too large. In the first four junctions with Cu it was about twice r²SCAN+rVV10's, and nearly all from D3's pairwise term."], "layers_from_the_bottom": [{"layer": "CuBiP₂Se₆", "structure": "of CuInP₂S₆'s type", "r²SCAN+rVV10": {"own_lattice_constant_A": 6.558, "strain_percent": 0.74, "size_of_its_own_step_V": 0.281}}, {"layer": "WSe₂", "structure": "trigonal prismatic (H)", "r²SCAN+rVV10": {"own_lattice_constant_A": 3.303, "strain_percent": 0.0, "size_of_its_own_step_V": 0.0}}], "polarities": {"its dipole towards the semiconductor, which lies on its side with the Cu": {"binding_energy_meV_per_A2": {"r²SCAN+rVV10": 17.19}, "spacing_A": {"r²SCAN+rVV10": 3.4, "rev-vdW-DF2": 3.31, "optB86b-vdW": 3.31}, "potential's_step_V": {"r²SCAN+rVV10": 0.301, "rev-vdW-DF2": 0.338, "optB86b-vdW": 0.347, "HSE06-D3(BJ)": 0.313}, "electrons_moved_up_to_the_semiconductor_1e12_per_cm2": {"r²SCAN+rVV10": [-0.36]}, "gap_eV": {"r²SCAN+rVV10": 1.339, "rev-vdW-DF2": 0.959, "optB86b-vdW": 0.973, "HSE06": 1.704}, "valence_and_conduction_edges_against_the_vacuum_above_eV": {"r²SCAN+rVV10": [-5.348, -4.01], "rev-vdW-DF2": [-5.327, -4.368], "optB86b-vdW": [-5.274, -4.301], "HSE06": [-5.488, -3.783]}, "their_places_in_the_common_cell's_folded_zone": {"r²SCAN+rVV10": ["K, with 0% and 100% on the layers from the bottom", "Γ, with 96% and 4% on the layers from the bottom"], "HSE06": ["K, with 0% and 100% on the layers from the bottom", "Γ, with 97% and 3% on the layers from the bottom"]}, "alignment": {"r²SCAN+rVV10": "staggered, with the valence edge on the semiconductor and the conduction edge on the polar layer", "rev-vdW-DF2": "staggered, with the valence edge on the semiconductor and the conduction edge on the polar layer", "optB86b-vdW": "staggered, with the valence edge on the semiconductor and the conduction edge on the polar layer", "HSE06": "staggered, with the valence edge on the semiconductor and the conduction edge on the polar layer"}, "semiconductor's_valence_and_conduction_edges_over_the_polar_layer's_eV": {"r²SCAN+rVV10": [null, 0.355], "rev-vdW-DF2": [null, 0.583], "optB86b-vdW": [null, 0.576], "HSE06": [null, 0.329]}, "semiconductor's_edges_against_the_vacuum_below_the_polar_layer_eV": {"r²SCAN+rVV10": [-5.65, -3.956], "rev-vdW-DF2": [-5.665, -4.124], "optB86b-vdW": [-5.621, -4.072], "HSE06": [-5.801, -3.768]}}, "its dipole away from the semiconductor, which lies on its side without the Cu": {"binding_energy_meV_per_A2": {"r²SCAN+rVV10": 16.14}, "spacing_A": {"r²SCAN+rVV10": 3.44, "rev-vdW-DF2": 3.38, "optB86b-vdW": 3.38}, "potential's_step_V": {"r²SCAN+rVV10": -0.277, "rev-vdW-DF2": -0.3, "optB86b-vdW": -0.298, "HSE06-D3(BJ)": -0.266}, "electrons_moved_up_to_the_semiconductor_1e12_per_cm2": {"r²SCAN+rVV10": [0.05]}, "gap_eV": {"r²SCAN+rVV10": 0.996, "rev-vdW-DF2": 0.529, "optB86b-vdW": 0.545, "HSE06": 1.353}, "valence_and_conduction_edges_against_the_vacuum_above_eV": {"r²SCAN+rVV10": [-5.349, -4.353], "rev-vdW-DF2": [-5.327, -4.798], "optB86b-vdW": [-5.274, -4.73], "HSE06": [-5.488, -4.136]}, "their_places_in_the_common_cell's_folded_zone": {"r²SCAN+rVV10": ["K, with 0% and 100% on the layers from the bottom", "Γ, with 98% and 2% on the layers from the bottom"], "HSE06": ["K, with 0% and 100% on the layers from the bottom", "Γ, with 99% and 1% on the layers from the bottom"]}, "alignment": {"r²SCAN+rVV10": "staggered, with the valence edge on the semiconductor and the conduction edge on the polar layer", "rev-vdW-DF2": "staggered, with the valence edge on the semiconductor and the conduction edge on the polar layer", "optB86b-vdW": "staggered, with the valence edge on the semiconductor and the conduction edge on the polar layer", "HSE06": "staggered, with the valence edge on the semiconductor and the conduction edge on the polar layer"}, "semiconductor's_valence_and_conduction_edges_over_the_polar_layer's_eV": {"r²SCAN+rVV10": [0.68, 0.699], "rev-vdW-DF2": [0.666, null], "optB86b-vdW": [0.666, null], "HSE06": [0.866, 0.681]}, "semiconductor's_edges_against_the_vacuum_below_the_polar_layer_eV": {"r²SCAN+rVV10": [-5.071, -3.377], "rev-vdW-DF2": [-5.028, null], "optB86b-vdW": [-4.977, null], "HSE06": [-5.223, -3.188]}}}, "changes_as_the_dipole_turns_towards_the_semiconductor": {"energy_meV_per_A2": {"r²SCAN+rVV10": -1.05, "rev-vdW-DF2": -1.04, "optB86b-vdW": -1.05, "HSE06-D3(BJ)": -2.84}, "methods_agree_on_the_lower_polarity": "yes", "potential's_step_V": {"r²SCAN+rVV10": 0.578, "rev-vdW-DF2": 0.638, "optB86b-vdW": 0.645, "HSE06-D3(BJ)": 0.579}, "mean_electrostatic_potential_at_the_semiconductor's_atoms_over_the_polar_layer's_V": {"r²SCAN+rVV10": 0.3, "rev-vdW-DF2": 0.339, "optB86b-vdW": 0.342, "HSE06": 0.301}, "semiconductor's_conduction_edge_over_the_polar_layer's_eV": {"r²SCAN+rVV10": -0.344, "HSE06": -0.353, "methods_agree_on_the_sign": "yes"}}, "r²SCAN+rVV10_structure_with_the_dipole_towards_the_semiconductor": {"cell_A": [[5.7213, -3.3032, 0.0], [5.7213, 3.3032, 0.0], [0.0, 0.0, 25.0]], "fractional_positions": {"Cu": "0.0000 0.0000 0.4196", "Bi": "0.3333 0.3333 0.3533", "P": "0.6667 0.6667 0.4074; 0.6667 0.6667 0.3170", "Se": "0.6535 0.9907 0.4368; 0.3276 0.9587 0.2938; 0.3558 0.6535 0.4368; 0.7137 0.3276 0.2938; 0.9907 0.3558 0.4368; 0.9587 0.7137 0.2938; 0.1681 0.1652 0.5728; 0.1674 0.1661 0.7062; 0.1652 0.6667 0.5728; 0.1661 0.6666 0.7062; 0.6667 0.1681 0.5728; 0.6666 0.1674 0.7062; 0.6667 0.6667 0.5726; 0.6667 0.6667 0.7062", "W": "0.0000 0.0000 0.6395; 0.9998 0.4993 0.6395; 0.5009 0.9998 0.6395; 0.4993 0.5009 0.6395"}}, "run_times": ["r²SCAN+rVV10 relaxation in VASP, 2 runs (3 atoms): 64 to 112 s each on 8 vCPUs (AMD EPYC).", "r²SCAN+rVV10 relaxation in VASP, 4 runs (10 atoms): 588 to 2,035 s each on 16 vCPUs (AMD EPYC).", "rev-vdW-DF2 relaxation in VASP (3 atoms): 74 s on 8 vCPUs (AMD EPYC).", "rev-vdW-DF2 relaxation in VASP, 2 runs (10 atoms): 487 to 658 s each on 16 vCPUs (AMD EPYC, Intel Xeon).", "rev-vdW-DF2 relaxation in VASP, 14 runs (22 atoms): 415 to 1,101 s each on 32 vCPUs (AMD EPYC, Intel Xeon).", "r²SCAN+rVV10 relaxation in VASP, 2 runs (22 atoms): 1,332 to 1,656 s each on 32 vCPUs (AMD EPYC, Intel Xeon).", "r²SCAN+rVV10 single point and bands in VASP, 2 runs (22 atoms): 750 to 916 s each on 32 vCPUs (AMD EPYC).", "r²SCAN+rVV10 single points in VASP (12 atoms): 1,563 s on 16 vCPUs (AMD EPYC).", "rev-vdW-DF2 single point and bands in VASP, 2 runs (22 atoms): 1,036 to 1,208 s each on 32 vCPUs (AMD EPYC).", "rev-vdW-DF2 single point and bands with spin–orbit coupling in VASP, 3 runs (22 atoms): 3,378 to 5,429 s each on 32 vCPUs (AMD EPYC).", "rev-vdW-DF2 single points in VASP (12 atoms): 535 s on 8 vCPUs (AMD EPYC).", "optB86b-vdW relaxation in VASP (3 atoms): 81 s on 8 vCPUs (Intel Xeon).", "optB86b-vdW relaxation in VASP, 2 runs (10 atoms): 570 to 1,061 s each on 16 vCPUs (AMD EPYC).", "optB86b-vdW relaxation in VASP, 2 runs (22 atoms): 576 to 1,055 s each on 32 vCPUs (AMD EPYC).", "optB86b-vdW single point and bands in VASP, 2 runs (22 atoms): 567 to 637 s each on 32 vCPUs (AMD EPYC, Intel Xeon).", "optB86b-vdW single points in VASP (12 atoms): 628 s on 8 vCPUs (AMD EPYC).", "r²SCAN+rVV10 single points with spin in VASP, 2 runs (22 atoms): 1,542 to 2,651 s each on 32 vCPUs (AMD EPYC).", "r²SCAN+rVV10 single points of the layers, together and alone, in VASP, 2 runs (22 atoms): 917 to 962 s each on 32 vCPUs (AMD EPYC, Intel Xeon).", "HSE06-D3(BJ) single point in VASP, 2 runs (22 atoms): 902 to 950 s each on 32 vCPUs (AMD EPYC)."]}